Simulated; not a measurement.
{"film": "amorphous In–Ga oxide (In:Ga = 1:1)", "defect": "one added O", "series": "Added O atoms in amorphous In–Ga oxide (In:Ga = 1:1), from site to site", "method": "Plane-wave PAW DFT in our DFT code, at the one k-point (¼, ¼, ¼) and at the film's own fixed lattice. r²SCAN found the structures, with the middle of a smooth cutoff at 330 eV in the searches and then at 540 eV. HSE06, DD-PBE0 and HISS are single points at those structures, at 510 eV. DD-PBE0 has 1/ε∞ = 0.275 of exact exchange, by the film's calculated ε∞, and HISS is a double range-separated hybrid. An even number of electrons was relaxed without spin, and then tested for a lower magnetic state in r²SCAN, but in the hybrids only at a peroxide's saddles with a narrow gap. \"HSE06, relaxed\" is no single point, but has each structure converged again in HSE06. At each charge DFT relaxed starting structures about the site. Where a first round of those gave a form of the wanted sort, with an even number of electrons, a learned potential proposed more. The lowest form of that sort was taken, which needn't be the lowest in the cell. Where hops were searched, it then settled, step by step, into any lower minimum that it reaches with its charge kept, either over less than 0.2 eV or, if that minimum is no hop away, by a way no higher than its lowest hop. The film wasn't annealed about it. At −2 the added O is an oxide ion like the rest, and is taken to be the one that is left over when all O are matched to the perfect film's sites by the least movement. At 0 two O are bonded, as a peroxide. The first starts lay within about 3.5 Å of the chosen O, and were followed wherever they relaxed to. The charge −1, which has one hole within 4.2 Å of the added O, was searched from their forms. A single hole counts as trapped if two atoms have at least 0.45 of its spin in r²SCAN, by Hirshfeld's moments. r²SCAN tends to spread a hole, and to distort the film too little about it. It may find none where a hybrid would, and the hybrids' single points may bind one too weakly. That, or a missed form, would make the correlation energy U too low. So a hole was also relaxed in HSE06 directly, with the metals pushed back from one O near the defect, and the spin set there. It began from r²SCAN's lowest minimum, or from the form with no hole, and r²SCAN's starts may include its result. In \"HSE06, relaxed\", levels and comparisons between sites take the lower of the two forms, unless that hole went over 4.2 Å away. Where it's over 0.1 eV the lower, those comparisons leave out the other methods' values that involve this charge, as a film's means always do. They leave out those values in every method where HSE06's hole didn't stay at the defect, and r²SCAN's lies over 0.2 eV above one that spread or went elsewhere. A hop moves the defect by over 1.5 Å, or changes which anions are bonded to each other. It keeps its charge all the way, and in r²SCAN has a barrier back of at least 0.15 eV. Ways on which the charge leaves for a band weren't aimed at, and don't count. An oxide ion often moves by pushing on the next, so any O within 3 Å of it may make that move. But where the spare's own place moves no more than 1.5 Å, it's called a rearrangement, and isn't ranked among the ion's hops. A peroxide's paths were searched without spin, so a lower one on which its two holes part would be missed. A hop's barrier is r²SCAN's highest saddle over the start, with no zero-point energy or correction for images. Where it has several, those within 0.1 eV of that one were tested too, and some lower ones, as where its prefactor is large. So was every saddle at which a peroxide's bond is over 1.6 Å long, or shared with a third O, as the hybrids raise those. Its rate adds the waiting time over any of them that lengthens the wait by a quarter or more in some method. An untested one may still be the slowest. A rate is along that one way, and counts no time in any minimum but the start. A hop's end may fall further. A single hop may be undone, so these aren't the activation energies of diffusion. Climbing-image nudged elastic bands (NEBs) ran towards the likeliest neighbouring minima. A saddle was sought at each hump, and any that converged was relaxed down both sides, until saddles, or NEBs with no hump, joined the two ends, or a few rounds had run. The lowest hops found are given, with each sort of end in turn. Rates are from harmonic transition-state theory with quantum modes and no thermal expansion, times Skodje and Truhlar's tunnelling factor for a parabolic barrier. A prefactor is one saddle's rate divided by exp(−barrier/kT), so it includes the zero-point energy, which the barrier leaves out. Every method's rate has r²SCAN's prefactor, in which any other mode within 15 cm⁻¹ of zero counts as 15. The modes are the whole cell's, at the lower cutoff. Structures and charges are r²SCAN's. A way that was still unjoined after a few rounds of NEBs was dropped, unless those put it under every joined hop, in which case more were run. In, Ga and Zn count as bonded to O, F or N within 2.65, 2.35 and 2.5 Å, and to Cl within 0.35 more. Two anions are bonded within 2.1 Å, or 2.3 with Cl. A metal's count of O leaves out an added O₂. Its bond to O is broken or made if it passes that length by 0.15 Å on both sides.", "film's_making": "The film is modelled by 8 cubic, periodic and stoichiometric cells of 180 atoms, with no surface and no hydrogen of their own. A learned potential cooled each from a melt, at 10 K/ps from 1,900 to 700 K, at no pressure. r²SCAN relaxed the cells to zero pressure, though a cube keeps a shear stress of about 1 GPa, and aged them: it put a vacancy (neutral, and +2) or a proton at each O, or a hydride beside each metal atom, relaxed, undid that and relaxed again, and kept any form that was over 0.04 eV lower with no O–O or metal–metal bond. A wider search can still find lower ones. A sputtered or ALD film isn't made so, and its structure may differ.", "known_errors": "At 14 sites of seven such defects in two compositions, r²SCAN's search was repeated with about twice the starts and paths. Two, of F and Cl in an O's place, found lower starts and hadn't ended. Of the others' 14 lowest barriers, eight stayed within 0.05 eV, and six fell, by 3 to 23%, so a lower hop is often missed. Converged again in cells four times as large, in r²SCAN at the lower cutoff, 13 barriers moved by 0.06 eV (root mean square; 4% of their mean), and one of them by about 20%. Another, which moves 26 atoms, didn't converge there. At the same structures, 94 r²SCAN barriers, none of them O₂'s, differed in VASP by 0.05 eV (root mean square; 4% of their mean), and the oxide ion's by 9%. Against the RPA at the same structures, 131 barriers of F, Cl, N₂ and the oxide ion differed by 8% in r²SCAN, 4% in HSE06, 5% in DD-PBE0 and 14% in HISS (root mean squares, over their mean of 1.3 eV). But 31 of a peroxide were on average 5% under the RPA's in r²SCAN, and 28% over it in HSE06, 33% in DD-PBE0 and 55% in HISS. These defects' prefactors weren't tested, and nor was the harmonic approximation.", "lab_check": "We know of no measured barrier or rate that is surely this defect's, so these values are unchecked.", "cell": {"atoms": "In36 Ga36 O108", "side_Å": 13.16, "film's_density_g/cm³": 6.02}, "site": "cell 8, site 169, an O that was chosen at random, apart from its cell's others", "charges": [{"charge": "−2", "start": {"it_is": "an oxide ion", "its_anions": [{"atom": "O", "its_metals_(and_how_many_O_each_has)": "Ga at 1.91 Å (5 O), Ga at 2.00 Å (5 O), In at 2.26 Å (6 O), In at 2.38 Å (6 O)", "Bader_charge_e": -1.32}]}, "other_charges'_lowest_forms,_with_electrons_at_the_conduction_edge": {"0": {"away_Å": 6.6, "over_this_start,_with_that_move_but_no_barrier_eV": {"r²SCAN": 2.11, "HSE06": 2.27, "DD-PBE0": 3.04, "HISS": 2.94, "HSE06, relaxed": 2.32}}, "−1": {"away_Å": 0.4, "over_this_start,_with_that_move_but_no_barrier_eV": {"r²SCAN": 1.23, "HSE06": 1.56, "DD-PBE0": 1.98, "HISS": 2.12, "HSE06, relaxed": 1.56}}}, "search": "43 relaxations at neighbouring places, 26 NEBs and 30 saddles, some of which may be the same", "hops": [{"hop": "the spare oxide ion moves on", "the_spare's_place_moves,_whichever_O_takes_it,_by_Å": 6.84, "saddles_on_the_way": 1, "film's_change": {"furthest_move": "O by 2.23 Å", "move_over_0.5_Å": "4 O and 1 Ga", "bonds_broken": "4 In–O and 3 Ga–O", "bonds_made": "3 In–O and 2 Ga–O"}, "saddle": {"its_unstable_mode_moves_most": "O", "moving_O's_metals": "Ga at 1.90 Å (5 O), In at 2.20 Å (6 O), In at 2.41 Å (6 O)", "atoms_within_3.5_Å_of_the_moving_O_xyz": "O 0.00 0.00 0.00; Ga -1.16 -1.48 0.29; In 1.89 -0.88 0.71; Ga -0.41 0.82 2.21; In -0.02 -0.23 -2.40; O -1.88 -0.34 1.74; O -1.67 -1.25 -1.56; O 2.34 1.09 0.48; O -0.25 2.56 -0.75; O 0.52 -2.61 0.43; O 0.83 -0.54 2.54; Ga 1.63 2.11 -0.96; In -2.17 2.05 0.08; O 1.79 0.90 -2.40", "imaginary_wavenumber_cm⁻¹": 130}, "end": {"it_is": "an oxide ion", "its_anions": [{"atom": "O", "its_metals_(and_how_many_O_each_has)": "Ga at 1.88 Å (5 O), In at 2.10 Å (6 O), In at 2.10 Å (6 O)", "Bader_charge_e": -1.31}]}, "end_over_the_start_eV": {"r²SCAN": 0.44, "HSE06": 0.35, "DD-PBE0": 0.34, "HISS": 0.27, "HSE06, relaxed": 0.33}, "barrier_eV": {"r²SCAN": 1.38, "HSE06": 1.39, "DD-PBE0": 1.4, "HISS": 1.44, "HSE06, relaxed": 1.38}, "barrier's_range_across_methods": {"eV": 0.06, "percent_of_their_mean": 5}, "zero-point_change_eV": -0.01, "rates": {"100 °C": {"prefactor_THz": 80.0, "log10_of_the_rate_per_second": {"r²SCAN": -4.7, "HSE06": -4.9, "DD-PBE0": -5.1, "HISS": -5.6, "HSE06, relaxed": -4.7}, "range_in_decades": 0.9}, "250 °C": {"prefactor_THz": 88.0, "log10_of_the_rate_per_second": {"r²SCAN": 0.7, "HSE06": 0.5, "DD-PBE0": 0.4, "HISS": 0.0, "HSE06, relaxed": 0.7}, "range_in_decades": 0.6}, "400 °C": {"prefactor_THz": 92.0, "log10_of_the_rate_per_second": {"r²SCAN": 3.6, "HSE06": 3.5, "DD-PBE0": 3.5, "HISS": 3.2, "HSE06, relaxed": 3.6}, "range_in_decades": 0.5}}}, {"hop": "the spare oxide ion moves on", "the_spare's_place_moves,_whichever_O_takes_it,_by_Å": 6.54, "saddles_on_the_way": 3, "film's_change": {"furthest_move": "O by 2.72 Å", "move_over_0.5_Å": "7 O", "bonds_broken": "2 In–O and 6 Ga–O", "bonds_made": "3 In–O and 4 Ga–O"}, "saddle": {"its_unstable_mode_moves_most": "O", "moving_O's_metals": "Ga at 1.78 Å (4 O), In at 2.05 Å (5 O)", "atoms_within_3.5_Å_of_the_moving_O_xyz": "O 0.00 0.00 0.00; Ga 1.47 -0.80 -0.60; In -0.08 1.69 1.15; O 1.54 0.26 -2.15; O -1.97 0.86 1.64; Ga -0.21 0.47 -2.69; In -2.90 0.79 -0.21; O -1.93 1.02 -2.09; O 2.10 1.96 1.12; O 1.46 -2.60 -0.86; O 3.21 -0.44 0.07; O -1.77 -2.66 0.60; O 0.50 -2.55 1.97; O -0.57 3.32 -0.16", "imaginary_wavenumber_cm⁻¹": 72}, "end": {"it_is": "an oxide ion", "its_anions": [{"atom": "O", "its_metals_(and_how_many_O_each_has)": "Ga at 1.89 Å (5 O), In at 2.19 Å (7 O), In at 2.28 Å (6 O), In at 2.52 Å (6 O)", "Bader_charge_e": -1.32}]}, "end_over_the_start_eV": {"r²SCAN": 0.7, "HSE06": 0.59, "DD-PBE0": 0.55, "HISS": 0.4, "HSE06, relaxed": 0.57}, "barrier_eV": {"r²SCAN": 1.39, "HSE06, relaxed": 1.27}, "barrier's_range_across_methods": {"eV": 0.18, "percent_of_their_mean": 14}, "zero-point_change_eV": 0.04, "other_saddles_that_slow_it": [{"over_r²SCAN's_highest_eV": {"r²SCAN": -0.02, "HSE06": 0.17, "DD-PBE0": 0.21, "HISS": 0.4}, "imaginary_wavenumber_cm⁻¹": 121, "zero-point_change_eV": -0.05, "prefactor_THz": {"100 °C": 12.0, "250 °C": 10.0, "400 °C": 9.2}}, {"over_r²SCAN's_highest_eV": {"r²SCAN": -0.05, "HSE06": 0.02, "DD-PBE0": 0.03, "HISS": 0.11}, "imaginary_wavenumber_cm⁻¹": 57, "zero-point_change_eV": 0.01, "prefactor_THz": {"100 °C": 3.4, "250 °C": 3.9, "400 °C": 4.1}}], "rates": {"100 °C": {"prefactor_THz": 1.2, "log10_of_the_rate_per_second": {"r²SCAN": -6.8, "HSE06": -6.6, "DD-PBE0": -7.0, "HISS": -8.7, "HSE06, relaxed": -6.4}, "range_in_decades": 2.3}, "250 °C": {"prefactor_THz": 1.6, "log10_of_the_rate_per_second": {"r²SCAN": -1.3, "HSE06": -1.1, "DD-PBE0": -1.3, "HISS": -2.5, "HSE06, relaxed": -1.0}, "range_in_decades": 1.6}, "400 °C": {"prefactor_THz": 1.7, "log10_of_the_rate_per_second": {"r²SCAN": 1.7, "HSE06": 1.9, "DD-PBE0": 1.8, "HISS": 0.9, "HSE06, relaxed": 2.0}, "range_in_decades": 1.1}}, "notes": ["Its rates count the other saddles given too, while the barrier and the prefactor beside them are those of r²SCAN's highest alone. A height over it is from single points at both saddles, as the search left them, with spin tested only at a narrow gap. Relaxed HSE06 takes HSE06's."]}], "barriers_of_the_other_hops_that_were_found,_in_r²SCAN_at_the_lower_cutoff_eV": [1.61, 1.84, 1.99, 2.02, 2.51], "notes": ["While its hops were searched, it settled 0.43 eV under the first search's lowest form, in r²SCAN, and they start from there.", "In r²SCAN, another charge's lowest form lies under the top of every hop that was found, so it may sooner change its charge. Doing so in place may take more."]}, {"charge": "0", "start": {"it_is": "a peroxide ion", "bonds": ["O–O at 1.478 Å"], "its_anions": [{"atom": "O", "its_metals_(and_how_many_O_each_has)": "Ga at 1.90 Å (5 O), In at 2.18 Å (6 O), In at 2.53 Å (6 O)", "Bader_charge_e": -0.76}, {"atom": "O", "its_metals_(and_how_many_O_each_has)": "In at 2.13 Å (6 O), In at 2.43 Å (5 O)", "Bader_charge_e": -0.66}]}, "other_charges'_lowest_forms,_with_electrons_at_the_conduction_edge": {"−1": {"away_Å": 6.9, "over_this_start,_with_that_move_but_no_barrier_eV": {"r²SCAN": -0.88, "HSE06": -0.7, "DD-PBE0": -1.06, "HISS": -0.82, "HSE06, relaxed": -0.77}}, "−2": {"away_Å": 6.6, "over_this_start,_with_that_move_but_no_barrier_eV": {"r²SCAN": -2.11, "HSE06": -2.27, "DD-PBE0": -3.04, "HISS": -2.94, "HSE06, relaxed": -2.32}}}, "search": "36 relaxations at neighbouring places, 10 NEBs and 11 saddles, some of which may be the same", "hops": [{"hop": "the O–O bond passes to another pair of O", "saddles_on_the_way": 1, "film's_change": {"furthest_move": "O by 1.56 Å", "move_over_0.5_Å": "1 O and 1 In", "bonds_broken": "1 In–O", "bonds_made": "2 In–O"}, "saddle": {"its_unstable_mode_moves_most": "O", "bonds": ["O–O at 1.940 Å", "O–O at 1.965 Å"], "its_anions": [{"atom": "O", "its_metals_(and_how_many_O_each_has)": "Ga at 1.84 Å (4 O), In at 2.18 Å (6 O), In at 2.50 Å (7 O)", "Bader_charge_e": -1.04}, {"atom": "O", "its_metals_(and_how_many_O_each_has)": "Ga at 1.86 Å (5 O), In at 2.16 Å (6 O), In at 2.49 Å (6 O)", "Bader_charge_e": -1.06}, {"atom": "O", "its_metals_(and_how_many_O_each_has)": "In at 2.10 Å (5 O), In at 2.37 Å (7 O)", "Bader_charge_e": -0.62}], "moving_O's_metals": "In at 2.10 Å (5 O), In at 2.37 Å (7 O)", "atoms_within_3.5_Å_of_the_moving_O_xyz": "O 0.00 0.00 0.00; O -0.16 -1.91 -0.30; O 0.30 1.93 0.21; In -0.54 0.37 -2.00; In 0.24 -1.16 2.06; O 2.20 -0.66 1.57; In 1.95 1.58 1.55; O -2.47 0.97 -1.51; Ga -1.85 -2.26 -0.95; O -1.63 -0.47 2.60; O 0.82 -0.98 -2.98; Ga -1.06 3.08 0.78; O 0.63 0.95 3.15; O 3.20 1.33 -0.10; O -2.02 -1.31 -2.51", "imaginary_wavenumber_cm⁻¹": 359}, "end": {"it_is": "a peroxide ion", "bonds": ["O–O at 1.482 Å"], "its_anions": [{"atom": "O", "its_metals_(and_how_many_O_each_has)": "Ga at 1.86 Å (4 O), In at 2.18 Å (6 O)", "Bader_charge_e": -0.71}, {"atom": "O", "its_metals_(and_how_many_O_each_has)": "In at 2.16 Å (6 O), In at 2.31 Å (6 O)", "Bader_charge_e": -0.68}]}, "end_over_the_start_eV": {"r²SCAN": -0.23, "HSE06": -0.24, "DD-PBE0": -0.24, "HISS": -0.25, "HSE06, relaxed": -0.22}, "barrier_eV": {"r²SCAN": 0.8, "HSE06": 1.17, "DD-PBE0": 1.23, "HISS": 1.5, "HSE06, relaxed": 1.19}, "barrier's_range_across_methods": {"eV": 0.7, "percent_of_their_mean": 60}, "zero-point_change_eV": -0.04, "rates": {"100 °C": {"prefactor_THz": 5.2, "log10_of_the_rate_per_second": {"r²SCAN": 1.9, "HSE06": -3.1, "DD-PBE0": -3.9, "HISS": -7.5, "HSE06, relaxed": -3.3}, "range_in_decades": 9.5}, "250 °C": {"prefactor_THz": 4.1, "log10_of_the_rate_per_second": {"r²SCAN": 4.9, "HSE06": 1.3, "DD-PBE0": 0.7, "HISS": -1.8, "HSE06, relaxed": 1.2}, "range_in_decades": 6.8}, "400 °C": {"prefactor_THz": 3.7, "log10_of_the_rate_per_second": {"r²SCAN": 6.6, "HSE06": 3.8, "DD-PBE0": 3.3, "HISS": 1.3, "HSE06, relaxed": 3.7}, "range_in_decades": 5.3}}}], "barriers_of_the_other_hops_that_were_found,_in_r²SCAN_at_the_lower_cutoff_eV": [1.05, 1.29, 1.29, 1.37, 1.51, 1.51, 1.57, 1.57], "notes": ["r²SCAN's search also met a minimum 0.23 eV under the start, with the defect 3.0 Å away and 2 of the atoms moved by over 0.5 Å.", "In r²SCAN, HSE06, DD-PBE0, HISS and relaxed HSE06, another charge's lowest form lies under the top of every hop that was found, so it may sooner change its charge in a film that has free electrons. Doing so in place may take more."]}], "note_on_the_runs": "A run of rough relaxations has up to four, with the time of all and the steps of the longest.", "run_times": ["rough r²SCAN relaxations of a search, in our DFT code, 21 runs (181 atoms): 272 to 1,729 s each on 4 vCPUs (AMD EPYC, Intel Xeon).", "rough r²SCAN bands, with their saddles and descents, in our DFT code, 36 runs (181 atoms): 292 to 16,212 s each on 4 vCPUs (AMD EPYC, AMD EPYC 9755, Intel Xeon).", "r²SCAN saddle search and single point, in our DFT code, 3 runs (181 atoms): 394 to 723 s each on 8 vCPUs (AMD EPYC 9755, Intel Xeon).", "single points in HSE06, DD-PBE0, HISS, with the search for lower states, in our DFT code, 6 runs (181 atoms): 41 to 61 s each on one H100.", "HSE06 saddle search and single point, in our DFT code, 3 runs (181 atoms): 33 to 37 s each on one H100.", "r²SCAN relaxation and single point, in our DFT code, 3 runs (181 atoms): 192 to 586 s each on 8 vCPUs (AMD EPYC, Intel Xeon).", "HSE06 relaxation and single point, in our DFT code, 3 runs (181 atoms): 22 to 27 s each on one H100.", "the whole cell's rough r²SCAN force constants, by finite differences, in our DFT code, 7 runs (181 atoms): 196 to 256 s each on one H100.", "single points in r²SCAN, HSE06, DD-PBE0, HISS, with the search for lower states, in our DFT code, 3 runs (181 atoms): 41 to 42 s each on one H100."]}